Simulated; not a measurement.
{"property": "ideal shear strength", "host": "NiAl", "host_structure": "B2", "load": "shear on (1 1 0) along [1 -1 0]", "series": ["Ideal strengths of B2 NiAl", "The ideal strength of B2 crystals in shear on (1 1 0) along [1 -1 0]"], "definition": "The crystal's (1 1 0) planes, whose normal is z, are sheared evenly towards [1 -1 0], which is x, with its atoms and the other five stresses relaxed. The ideal strength is the first peak of the true stress against the engineering strain, along a path that keeps the cell's periodicity and the symmetry that the load leaves. It is an upper bound for a crystal with no defects, and real ones usually fail far below it.", "method": "r²SCAN, PBEsol and RPBE each relaxed the crystal and followed its own path, in VASP 6.6.1 (a patched build), in a cell of 2 atoms with 6,750 k-points and Methfessel–Paxton smearing of 0.2 eV. All values are from plane waves to 600 eV and the PAW datasets Ni_sv_GW and Al. Stresses were corrected for the basis's Pulay stress. An optimiser of ours relaxed whatever the load's symmetry leaves free, until what was left should change the stress by about 1% or 0.02 GPa, though a point, even the peak, can be some 6% high where the crystal is about to give way. The highest point was then nudged, within that symmetry, and relaxed again more tightly. A fall of under 2% or 0.12 GPa isn't counted as a peak. The peak is the highest calculated point, so its strain can be off by half a step, and its stress can be about 2% low. The runs had no spin, and at the highest stress a start from parallel moments found no lower state. r²SCAN's path was tested near its highest stress, and further back if it was unstable there. The test took the phonons by finite displacements (Phonopy), at the 16 wavevectors of a supercell of 32 atoms with 192 k-points, and long waves in every direction from the elastic constants under that stress. It misses instabilities at other wavevectors, and any that has healed by that strain. Wavevectors are in the conventional cell's reciprocal vectors. There is no spin–orbit coupling, zero-point motion or temperature.", "known_errors": "On the cases calculated so far, the main method missed its check against published measurements, most of them taken from abstracts or at second hand: a crystal's lowest limit in shear differed from the stress at an indenter's first pop-in by 38% (1.9 GPa) at the median of 22 crystals, and was the higher in 12, and the order was right in 83% of the pairs whose measurements differ by over 30%. In a sample of cases, a finer k-mesh with less smearing moved most peaks by under 1%, but several metals' by up to 7%. Where a curve pauses, the mesh can also decide whether that pause counts as the first peak, and so change the value severalfold. Single points in a second code, our DFT code, on the same structures gave most peak stresses within 2%, and all over 1 GPa within 6%. A metal's first slope is less certain than its peak. ", "peak_stress_GPa": {"r2SCAN": 21.9, "PBEsol": 20.5, "RPBE": 17.5}, "agreement": "The methods span 4.4 GPa, or 22% of their mean size.", "strain_at_the_peak_percent": {"r2SCAN": 56.0, "PBEsol": 54.2, "RPBE": 52.5}, "how_the_path_ends": {"r2SCAN, PBEsol and RPBE": "The stress passes through a smooth peak."}, "earlier_instability": "In r²SCAN the path becomes unstable at about 45.6% strain and 18.7 GPa, which is 86% of its highest stress, by a long elastic wave that runs along about (-0.3, 0, 1) in x, y and z and moves the atoms along (0, -1, 0). Beyond that the crystal would leave this path. It may fail there, or turn into a less symmetric form that carries more, which wasn't followed.", "peak_stress_over_modulus_under_this_load_r2SCAN": 0.518, "unstrained_crystal": {"space_group": "Pm-3m (221)", "conventional_cell_to_which_the_indices_refer": {"r2SCAN": {"a_ang": 2.86}, "PBEsol": {"a_ang": 2.864}, "RPBE": {"a_ang": 2.916}}, "modulus_under_this_load_from_the_elastic_constants_r2SCAN_GPa": 42, "the_same_from_a_parabola_through_the_path's_first_three_points_r2SCAN_GPa": 43, "structure_r2SCAN": {"cell_ang": [[2.023, 0.0, 2.023], [-2.023, 0.0, 2.023], [0.0, -2.86, 0.0]], "atoms_ang": ["Ni 0.000 0.000 0.000", "Al 0.000 -1.430 2.023"]}}, "path_r2SCAN": {"columns": ["strain_percent", "stress_GPa", "energy_meV_per_atom", "volume_change_percent", "strain_along_z_percent", "the_Ni–Ni_bond_that_stretches_most_ang"], "rows": ["0.0 | 0.0 | 0.0 | 0.0 | 0.0 | 2.86", "1.4 | 0.59 | 0.3 | 0.0 | 0.0 | 2.881", "3.5 | 1.42 | 1.8 | 0.0 | 0.1 | 2.915", "7.0 | 2.69 | 7.1 | 0.2 | 0.4 | 2.976", "10.5 | 3.87 | 15.4 | 0.3 | 0.8 | 3.041", "14.0 | 4.84 | 26.3 | 0.4 | 1.2 | 3.109", "17.5 | 5.67 | 39.3 | 0.6 | 1.6 | 3.179", "21.0 | 6.57 | 54.2 | 0.8 | 2.1 | 3.25", "24.5 | 7.55 | 71.2 | 1.0 | 2.5 | 3.323", "28.0 | 8.49 | 90.2 | 1.2 | 2.9 | 3.396", "31.5 | 9.7 | 111.9 | 1.4 | 3.4 | 3.471", "35.0 | 11.3 | 136.4 | 1.7 | 4.0 | 3.545", "38.5 | 13.5 | 166.0 | 2.0 | 4.7 | 3.618", "42.0 | 16.1 | 202.5 | 2.5 | 5.8 | 3.689", "45.5 | 18.7 | 246.8 | 3.1 | 7.1 | 3.758", "49.0 | 20.6 | 298.2 | 4.0 | 8.8 | 3.828", "52.5 | 21.7 | 354.3 | 5.0 | 10.7 | 3.898", "56.0 | 21.9 | 412.6 | 6.2 | 12.8 | 3.969", "57.8 | 21.6 | 441.9 | 6.9 | 14.0 | 4.005", "59.5 | 21.0 | 470.3 | 7.7 | 15.2 | 4.042"]}, "tests_of_stability_r2SCAN": {"columns": ["strain_percent", "lowest_phonon", "stiffness_of_the_softest_long_wave_GPa"], "rows": ["35.0 | 3.67 THz at q = (0.5, 0, 0.5) | 33.8", "45.5 | 1.90 THz at q = (0.5, 0.5, 0) | 0.2", "49.0 | 1.86i THz at q = (0.5, 0, 0.5) | -13.5", "52.5 | 3.41i THz at q = (0.5, 0, 0.5) | -23.0"]}, "path_PBEsol_strain_percent_and_stress_GPa": "0.0 0.0; 1.4 0.55; 3.5 1.34; 7.0 2.54; 10.5 3.59; 14.0 4.56; 17.5 5.48; 21.0 6.32; 24.5 7.41; 28.0 8.42; 31.5 9.63; 35.0 11.3; 38.5 13.3; 42.0 15.8; 45.5 18.0; 49.0 19.6; 52.5 20.3; 54.2 20.5; 56.0 20.3; 59.5 19.4", "path_RPBE_strain_percent_and_stress_GPa": "0.0 0.0; 1.4 0.47; 3.5 1.14; 7.0 2.17; 10.5 3.07; 14.0 3.89; 17.5 4.66; 21.0 5.44; 24.5 6.35; 28.0 7.24; 31.5 8.35; 35.0 9.79; 38.5 11.5; 42.0 13.6; 45.5 15.5; 49.0 16.8; 52.5 17.5; 56.0 17.3; 59.5 16.4", "at_the_highest_stress_r2SCAN": {"space_group": "P2/m (10)", "stresses_xx_yy_zz_yz_xz_xy_GPa_tension_positive": [0.03, 0.0, 0.02, 0.0, 21.9, 0.0], "bonds_in_the_cell_with_their_lengths_unstrained_and_here_ang": ["1 Ni–Ni: 2.86 to 3.97", "1 Al–Al: 2.86 to 3.97", "4 Ni–Al: 2.48 to 2.85", "4 Ni–Al: 2.48 to 2.48", "1 Ni–Ni: 2.86 to 2.58", "1 Al–Al: 2.86 to 2.58", "1 Ni–Ni: 2.86 to 2.48", "1 Al–Al: 2.86 to 2.48"], "structure": {"cell_ang": [[3.247, 0.0, 2.282], [-0.982, 0.0, 2.282], [0.0, -2.576, 0.0]], "atoms_ang": ["Ni 0.000 0.000 0.000", "Al 1.133 -1.288 2.282"]}}, "run_times": ["r²SCAN relaxation of the crystal, in VASP (2 atoms): 230 s on 16 vCPUs (AMD EPYC).", "r²SCAN relaxations along the path, in VASP, 3 runs (2 atoms): 918 to 1,397 s each on 16 vCPUs (AMD EPYC).", "r²SCAN single point at the peak, and a trial of moments, in VASP (2 atoms): 592 s on 16 vCPUs (AMD EPYC).", "r²SCAN phonons and stiffness of the unstrained crystal, in VASP (32 atoms): 2,996 s on 32 vCPUs (AMD EPYC).", "r²SCAN phonons and stiffness of the strained crystal, in VASP, 4 runs (32 atoms): 13,390 to 14,677 s each on 32 vCPUs (AMD EPYC).", "PBEsol relaxation of the crystal, in VASP (2 atoms): 21 s on 16 vCPUs (AMD EPYC).", "PBEsol relaxations along the path, in VASP, 2 runs (2 atoms): 311 to 1,236 s each on 16 vCPUs (AMD EPYC).", "RPBE relaxation of the crystal, in VASP (2 atoms): 35 s on 16 vCPUs (AMD EPYC).", "RPBE relaxations along the path, in VASP, 2 runs (2 atoms): 459 to 1,236 s each on 16 vCPUs (AMD EPYC)."]}